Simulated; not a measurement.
{"series": "Thermal ALD on HfSi(210) from HfI4", "what_changes": "the co-reactant", "about": "These values are gathered from the members' own records, and the series may have further members that aren't given here. A pair of members is compared in the methods that have both. The methods disagree on it if two put it in opposite orders, each by more than any stated margin, and it's otherwise too close to tell if one is within that margin. Signs are counted likewise. A percentage is null where the mean size is within the margin. Agreement between methods doesn't show that they're right.", "quantities": [{"quantity": "the lowest temperature at which the film grows, limited or not, in K", "methods_and_checks": ["Our own mean-field simulations of thermal ALD on one face of the film, every 25 °C from 50 to 650 °C, with rate constants from plane-wave DFT: rev-vdW-DF2's structures and vibrations, and each functional's single points. Doses are 10 Pa of the precursor for 2 s and 100 Pa of each co-reactant for 10 s. optB88-vdW is close kin to rev-vdW-DF2, and RPBE has no dispersion, which can give a molecule a false barrier to landing. The model has only the film's own surface and buries free carbon only where a quantity says so, so it can miss the decomposition that ends a real window. It assumes that by-products never return, so that an uphill cycle can run, that a dose of Si or B limits itself, and that just one layer of a compound film can react in a cycle, and mixes freely. It also assumes that H and a co-reactant's own species don't crowd the precursor's, though in DFT's layers they do. Many windows rest on that, so a note gives rev-vdW-DF2's value with shared crowding where it differs. Each cycle has its own list of steps, whose choice can change a carbon-bearing precursor's growth hundreds of times, and decide whether there is any. A full layer can jam, since a step's products need their whole size in it, which can give a false lack of growth. Growth can be very sensitive to those sizes: making one residue 7% smaller cut one cycle's a hundredfold, and giving fragments that differ only in H their own sizes, in place of one, moved some onsets by over 200 K, in several functionals alike. Growth counts as the film's where it's near its composition, the precursor doesn't go on depositing with its residues, and no one foreign solid stays favoured, with over one atom a nm² of its foreign elements on the face, through all the doses (in unlimited growth, the precursor's) of the last cycle, or of most of the last ones where they swing. One usually is after some dose, so a real film may be impure. Growth doesn't count as self-limited where a longer dose of the precursor, or of a co-reactant with Al or Zn, was found to raise the deposit steeply, to several layers. All four functionals put every checked deposition from a halide, a carbonyl or RuO4 too far uphill, by about half of its enthalpy's mean size, so a lack of growth, or etching, may be false even where they agree. This model missed our pass mark against published processes (70% of each outcome right, and temperatures within 50 K, better than guessing their median and 75% in order). So did an earlier version, whose cases guided its changes. It ran at its own doses, on flat faces, and is fitted to no case, but wasn't built blind to any. Growth counted, self-limited or not, at any temperature that the paper tried, unless one foreign solid stayed favoured. The figures are rev-vdW-DF2's. Its new cases are too few for a pass. Of 6 processes that grew the metal, it grew it in 3, but all of those are just old cases with one more dose. In 6 that grew an oxide or a nitride, it grew no metal, but nothing else either. For 7 precursors, its temperatures of decomposition were a mean 219 K from the published ones (42% of the absolute temperature; +162 K with its sign), or 120 K (23%; +40 K) if their carbon can become graphite, against 85 K for guessing their median. Many of the published ones are only upper bounds, and one is disputed. On the old cases, which are no test of the changes, it grew the metal in 19 of the 24 that did (RPBE in 4, and rev-vdW-DF2 in 2 if every adsorbate crowds every other), and wrongly in 3 of the 11 that didn't. It was off by 78 K (16%; +58 K) in 18 lowest reported temperatures of growth, against 47 K for guessing, and by 267 K (50%; +255 K) in 8 of decomposition, or 126 K (24%; +37 K) with graphite, against 86 K. Temperatures outside 50 to 650 °C count as those ends, and without graphite 9 of the 15 precursors didn't decompose below 650 °C. Most of the processes that grew the metal burn the ligands of Ru, Rh or Ir, and none confirms the model's growth from a chloride, or of a silicide or an aluminide. The model also missed our pass mark on published processes for Co, Cu, Ni, Pt, W and four nitrides, with no silicide or aluminide among them. They were listed beforehand, but the model was then changed after runs on closely related cycles, and a few weren't calculated. In rev-vdW-DF2 it grew the metal in 13 of 15 that did (7 if every adsorbate crowds every other, and 4 in RPBE), though two of those were only a Cu precursor's own decomposition. The count stayed at 13 until more of nitrogen's steps were added, which made it 14, but that came after these results had been seen, so the gain is no test. It grew the metal in just 2 of 12 more that had been set aside as poorer tests. It grew a conducting nitride in 2 of 10 that did, and only from 450 °C. Of 28 that gave an oxide, another nitride or nothing, it wrongly grew the conductor in 11 (4 with that crowding), and nothing in 14. With O₂ or O₃ as the only co-reactant, all 12 processes of Co, Cu, Ni and W really gave oxides, but it gave the metal in 7. It was off by a mean 122 K (23% of the absolute temperature; +89 K with its sign) in 11 lowest reported temperatures of growth, most of all on the nitrides, against 79 K for guessing their median. In 11 temperatures of decomposition, many only bounds and none on Cu or Ni, it was off by 264 K (51%; +264 K), or 135 K (26%; +84 K) with graphite, against 66 K. Those figures count as 650 °C the 2 that didn't grow below that, and the 7 that didn't decompose (1 with graphite)."], "members": [{"member": "Si2Cl6 and then H2", "note": "None up to 923 K in rev-vdW-DF2 and optB88-vdW. At 525 to 550 °C in r²SCAN+rVV10 the deposit's ratio of Si to Hf is over an eighth off 1, so some or all of it is another silicide or the metal, though it counts as HfSi. Whether the film grows up to 400 °C in rev-vdW-DF2 is reversed if a metal atom can join or leave the film with one halogen, as at a kink.", "r²SCAN+rVV10": 748.0, "RPBE": 723.0}, {"member": "Si2H6", "note": "None up to 923 K in rev-vdW-DF2, r²SCAN+rVV10, optB88-vdW and RPBE. "}, {"member": "Si3H8", "note": "None up to 923 K in rev-vdW-DF2, r²SCAN+rVV10, optB88-vdW and RPBE. "}, {"member": "SiCl4 and then H2", "note": "With shared crowding, 798 K. At 525 to 575 °C in rev-vdW-DF2; 525 to 575 °C in optB88-vdW; 650 °C in RPBE the deposit's ratio of Si to Hf is over an eighth off 1, so some or all of it is another silicide or the metal, though it counts as HfSi. Whether the film grows up to 400 °C in rev-vdW-DF2 is reversed if a metal atom can join or leave the film with one halogen, as at a kink. In rev-vdW-DF2 at 400 °C a dose converts or removes nearly all of the main solid in the one layer within reach, so with a deeper reach it might go on.", "rev-vdW-DF2": 723.0, "r²SCAN+rVV10": 798.0, "optB88-vdW": 748.0, "RPBE": 773.0}, {"member": "SiH2Cl2", "note": "None up to 923 K in rev-vdW-DF2, r²SCAN+rVV10, optB88-vdW and RPBE. "}, {"member": "SiH2I2", "note": "None up to 923 K in rev-vdW-DF2, r²SCAN+rVV10, optB88-vdW and RPBE. "}, {"member": "SiH3CH3", "note": "None up to 923 K in rev-vdW-DF2, r²SCAN+rVV10, optB88-vdW and RPBE. "}, {"member": "SiH3Cl", "note": "None up to 923 K in rev-vdW-DF2, r²SCAN+rVV10, optB88-vdW and RPBE. "}, {"member": "SiH3N(CH3)2", "note": "None up to 923 K in rev-vdW-DF2, r²SCAN+rVV10, optB88-vdW and RPBE. "}, {"member": "SiH4", "note": "None up to 923 K in rev-vdW-DF2, r²SCAN+rVV10, optB88-vdW and RPBE. "}, {"member": "SiH4 and then H2", "note": "None up to 923 K in rev-vdW-DF2, r²SCAN+rVV10, optB88-vdW and RPBE."}, {"member": "SiHCl3 and then H2", "note": "With shared crowding, 798 K. At 525 to 600 °C in rev-vdW-DF2; 450 to 575 °C in optB88-vdW the deposit's ratio of Si to Hf is over an eighth off 1, so some or all of it is another silicide or the metal, though it counts as HfSi. ", "rev-vdW-DF2": 623.0, "r²SCAN+rVV10": 623.0, "optB88-vdW": 648.0, "RPBE": 723.0}], "agreement": {"margin": 25.0, "all methods but RPBE": {"on_each_member's_sign": {"agree": 2, "disagree": 0}, "on_each_pair's_order": {"agree": 1, "disagree": 0}}, "all methods": {"on_each_member's_sign": {"agree": 3, "disagree": 0}, "on_each_pair's_order": {"agree": 2, "disagree": 0, "too_close_to_tell": 1}}, "rev-vdW-DF2 against r²SCAN+rVV10": {"on_each_member's_sign": {"agree": 2, "disagree": 0}, "on_each_pair's_order": {"agree": 1, "disagree": 0}, "mean_difference": -37.5, "mean_absolute_difference_as_percent_of_the_mean_size": 5.3, "mean_absolute_difference_in_changes_between_members_as_percent_of_their_mean_size": 42.9}, "optB88-vdW against r²SCAN+rVV10": {"on_each_member's_sign": {"agree": 2, "disagree": 0}, "on_each_pair's_order": {"agree": 1, "disagree": 0}, "mean_difference": -12.5, "mean_absolute_difference_as_percent_of_the_mean_size": 5.3, "mean_absolute_difference_in_changes_between_members_as_percent_of_their_mean_size": 42.9}, "RPBE against r²SCAN+rVV10": {"on_each_member's_sign": {"agree": 3, "disagree": 0}, "on_each_pair's_order": {"agree": 2, "disagree": 0, "too_close_to_tell": 1}, "mean_difference": 16.7, "mean_absolute_difference_as_percent_of_the_mean_size": 6.9, "mean_absolute_difference_in_changes_between_members_as_percent_of_their_mean_size": 71.4}}}, {"quantity": "the width of the film's window of self-limited growth up to 400 °C, in K (25 for each temperature in it)", "methods_and_checks": ["Our own mean-field simulations of thermal ALD on one face of the film, every 25 °C from 50 to 650 °C, with rate constants from plane-wave DFT: rev-vdW-DF2's structures and vibrations, and each functional's single points. Doses are 10 Pa of the precursor for 2 s and 100 Pa of each co-reactant for 10 s. optB88-vdW is close kin to rev-vdW-DF2, and RPBE has no dispersion, which can give a molecule a false barrier to landing. The model has only the film's own surface and buries free carbon only where a quantity says so, so it can miss the decomposition that ends a real window. It assumes that by-products never return, so that an uphill cycle can run, that a dose of Si or B limits itself, and that just one layer of a compound film can react in a cycle, and mixes freely. It also assumes that H and a co-reactant's own species don't crowd the precursor's, though in DFT's layers they do. Many windows rest on that, so a note gives rev-vdW-DF2's value with shared crowding where it differs. Each cycle has its own list of steps, whose choice can change a carbon-bearing precursor's growth hundreds of times, and decide whether there is any. A full layer can jam, since a step's products need their whole size in it, which can give a false lack of growth. Growth can be very sensitive to those sizes: making one residue 7% smaller cut one cycle's a hundredfold, and giving fragments that differ only in H their own sizes, in place of one, moved some onsets by over 200 K, in several functionals alike. Growth counts as the film's where it's near its composition, the precursor doesn't go on depositing with its residues, and no one foreign solid stays favoured, with over one atom a nm² of its foreign elements on the face, through all the doses (in unlimited growth, the precursor's) of the last cycle, or of most of the last ones where they swing. One usually is after some dose, so a real film may be impure. Growth doesn't count as self-limited where a longer dose of the precursor, or of a co-reactant with Al or Zn, was found to raise the deposit steeply, to several layers. All four functionals put every checked deposition from a halide, a carbonyl or RuO4 too far uphill, by about half of its enthalpy's mean size, so a lack of growth, or etching, may be false even where they agree. This model missed our pass mark against published processes (70% of each outcome right, and temperatures within 50 K, better than guessing their median and 75% in order). So did an earlier version, whose cases guided its changes. It ran at its own doses, on flat faces, and is fitted to no case, but wasn't built blind to any. Growth counted, self-limited or not, at any temperature that the paper tried, unless one foreign solid stayed favoured. The figures are rev-vdW-DF2's. Its new cases are too few for a pass. Of 6 processes that grew the metal, it grew it in 3, but all of those are just old cases with one more dose. In 6 that grew an oxide or a nitride, it grew no metal, but nothing else either. For 7 precursors, its temperatures of decomposition were a mean 219 K from the published ones (42% of the absolute temperature; +162 K with its sign), or 120 K (23%; +40 K) if their carbon can become graphite, against 85 K for guessing their median. Many of the published ones are only upper bounds, and one is disputed. On the old cases, which are no test of the changes, it grew the metal in 19 of the 24 that did (RPBE in 4, and rev-vdW-DF2 in 2 if every adsorbate crowds every other), and wrongly in 3 of the 11 that didn't. It was off by 78 K (16%; +58 K) in 18 lowest reported temperatures of growth, against 47 K for guessing, and by 267 K (50%; +255 K) in 8 of decomposition, or 126 K (24%; +37 K) with graphite, against 86 K. Temperatures outside 50 to 650 °C count as those ends, and without graphite 9 of the 15 precursors didn't decompose below 650 °C. Most of the processes that grew the metal burn the ligands of Ru, Rh or Ir, and none confirms the model's growth from a chloride, or of a silicide or an aluminide. The model also missed our pass mark on published processes for Co, Cu, Ni, Pt, W and four nitrides, with no silicide or aluminide among them. They were listed beforehand, but the model was then changed after runs on closely related cycles, and a few weren't calculated. In rev-vdW-DF2 it grew the metal in 13 of 15 that did (7 if every adsorbate crowds every other, and 4 in RPBE), though two of those were only a Cu precursor's own decomposition. The count stayed at 13 until more of nitrogen's steps were added, which made it 14, but that came after these results had been seen, so the gain is no test. It grew the metal in just 2 of 12 more that had been set aside as poorer tests. It grew a conducting nitride in 2 of 10 that did, and only from 450 °C. Of 28 that gave an oxide, another nitride or nothing, it wrongly grew the conductor in 11 (4 with that crowding), and nothing in 14. With O₂ or O₃ as the only co-reactant, all 12 processes of Co, Cu, Ni and W really gave oxides, but it gave the metal in 7. It was off by a mean 122 K (23% of the absolute temperature; +89 K with its sign) in 11 lowest reported temperatures of growth, most of all on the nitrides, against 79 K for guessing their median. In 11 temperatures of decomposition, many only bounds and none on Cu or Ni, it was off by 264 K (51%; +264 K), or 135 K (26%; +84 K) with graphite, against 66 K. Those figures count as 650 °C the 2 that didn't grow below that, and the 7 that didn't decompose (1 with graphite)."], "members": [{"member": "Si2Cl6 and then H2", "note": "At 525 to 550 °C in r²SCAN+rVV10 the deposit's ratio of Si to Hf is over an eighth off 1, so some or all of it is another silicide or the metal, though it counts as HfSi. Whether the film grows up to 400 °C in rev-vdW-DF2 is reversed if a metal atom can join or leave the film with one halogen, as at a kink.", "rev-vdW-DF2": 0.0, "r²SCAN+rVV10": 0.0, "optB88-vdW": 0.0, "RPBE": 0.0}, {"member": "Si2H6", "rev-vdW-DF2": 0.0, "r²SCAN+rVV10": 0.0, "optB88-vdW": 0.0, "RPBE": 0.0}, {"member": "Si3H8", "rev-vdW-DF2": 0.0, "r²SCAN+rVV10": 0.0, "optB88-vdW": 0.0, "RPBE": 0.0}, {"member": "SiCl4 and then H2", "note": "At 525 to 575 °C in rev-vdW-DF2; 525 to 575 °C in optB88-vdW; 650 °C in RPBE the deposit's ratio of Si to Hf is over an eighth off 1, so some or all of it is another silicide or the metal, though it counts as HfSi. Whether the film grows up to 400 °C in rev-vdW-DF2 is reversed if a metal atom can join or leave the film with one halogen, as at a kink. In rev-vdW-DF2 at 400 °C a dose converts or removes nearly all of the main solid in the one layer within reach, so with a deeper reach it might go on.", "rev-vdW-DF2": 0.0, "r²SCAN+rVV10": 0.0, "optB88-vdW": 0.0, "RPBE": 0.0}, {"member": "SiH2Cl2", "rev-vdW-DF2": 0.0, "r²SCAN+rVV10": 0.0, "optB88-vdW": 0.0, "RPBE": 0.0}, {"member": "SiH2I2", "rev-vdW-DF2": 0.0, "r²SCAN+rVV10": 0.0, "optB88-vdW": 0.0, "RPBE": 0.0}, {"member": "SiH3CH3", "rev-vdW-DF2": 0.0, "r²SCAN+rVV10": 0.0, "optB88-vdW": 0.0, "RPBE": 0.0}, {"member": "SiH3Cl", "rev-vdW-DF2": 0.0, "r²SCAN+rVV10": 0.0, "optB88-vdW": 0.0, "RPBE": 0.0}, {"member": "SiH3N(CH3)2", "rev-vdW-DF2": 0.0, "r²SCAN+rVV10": 0.0, "optB88-vdW": 0.0, "RPBE": 0.0}, {"member": "SiH4", "rev-vdW-DF2": 0.0, "r²SCAN+rVV10": 0.0, "optB88-vdW": 0.0, "RPBE": 0.0}, {"member": "SiH4 and then H2", "rev-vdW-DF2": 0.0, "r²SCAN+rVV10": 0.0, "optB88-vdW": 0.0, "RPBE": 0.0}, {"member": "SiHCl3 and then H2", "note": "With shared crowding, 0 K. At 525 to 600 °C in rev-vdW-DF2; 450 to 575 °C in optB88-vdW the deposit's ratio of Si to Hf is over an eighth off 1, so some or all of it is another silicide or the metal, though it counts as HfSi. ", "RPBE": 0.0}]}]}